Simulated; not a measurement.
{"material": "Fd-3m C(110) on P-4m2 CdZnTe₂(100) [zincblende (110)]", "family": "junctions of semiconductors and insulators", "design": {"substrate": "CdZnTe2", "film": "C", "fit": 1}, "method": "One abrupt interface between two stoichiometric slabs in vacuum, at 0 K, with the film strained to the substrate. Indices are on the axes of each space group's standard setting. Each crystal was relaxed beforehand in r²SCAN+rVV10 in VASP. The learned potential PET-MAD ranked its faces and endings, and with D3 chose the arrangement, and but for magnetic metals and some other magnets set the film's thinning and inner displacements and each slab's far face, which DFT holds as they are. r²SCAN+rVV10 in our DFT code (PAW, 480 eV, dipole correction) relaxed up to 6 Å on each side of the interface, and the same atoms of each slab alone, for up to three pairs of endings. The values are those of the pair with the highest work of separation less the cost of its two cuts, which is the potential's less what the bare slabs gain in DFT. A bare slab of diamond, Si, Ge or SiC is then run again, as a single point, from alternating spins on its atoms that lack a fourth neighbour. If that lowers it by over 0.02 J/m², the joined cell is run from the same start. A cell that spin lowers by over 0.005 J/m², and leaves with a force of over 0.3 eV/Å, is relaxed again with it, and each cell's lowest state counts. That is done for the first pair of endings, and for any other that trails it by less than the first's bare slabs gain plus 0.15 J/m², and their ranking then counts each joined cell's gain too. Band edges are those of the unstrained bulk crystals in HSE06, plus any spin–orbit shift, lined up by the atoms' potentials in each slab's middle, and followed to the interface along any field there. The spin–orbit shifts of CdZnTe₂ are from r²SCAN in VASP.", "check_against_measurements": {"summary": "The valence offsets were compared with published measurements on 103 pairs, whatever face was measured, and the conduction offsets on 40, many of them derived from measured gaps. They were 0.91 and 0.93 eV off (root mean square). Half of the valence offsets were within 0.38 eV, but 19 missed by over 1 eV, and the worst by 3.9 eV. Sorted afterwards, those with a face that is said to be made neutral by a partly filled plane, or with a warning of a field, did no better than predicting no change, and those with a gap of over 6 eV were about 1.2 eV off. The work and the dipole are unchecked. About a fifth of the library was added after this comparison: most of its magnets, ordered alloys and semimetals, every crystal of over 24 atoms, and those with Pr, Nd or a noble gas.", "properties": {"valence offset": {"bar": "missed, with a mean error in a change of 0.92 eV, against a bar of 0.35 and 1.76 for predicting no change", "least_change_taken_as_resolved": "0.95 eV"}, "conduction offset": {"bar": "missed, with a mean error in a change of 0.70 eV, against a bar of 0.35 and 1.42 for predicting no change", "least_change_taken_as_resolved": "0.95 eV"}}}, "known_limit": "Our DFT code often warns that a k-mesh, which is shifted off Γ, lacks the crystal's symmetry. For 107 bulk crystals with that warning, the HSE06 gaps were within 0.1 eV of VASP's. Its effect on the slabs is untested.", "warnings": ["Under this face, CdZnTe₂'s ordered cell has planes with unlike shares of Cd and Zn, where a random alloy's are alike. So its bare levels and the values belong to this ordering and ending, and needn't be the alloy's.", "CdZnTe₂ is a small ordered cell, which stands for a crystal whose mixed atoms are usually disordered. Its gap and band edges may differ from a random one's by a few tenths of an eV.", "Nothing tests how far the two crystals would react in time, or whether this interface could be grown. Other faces, endings or oxygen contents can give very different values."], "caution": "Some of these results are doubtful; see the notes after them.", "substrate": {"formula": "CdZnTe2", "space_group": "P-4m2", "lattice_lengths_A": [4.431, 4.431, 6.381], "face": "(100)", "cells_in_the_ending": 1, "outer_planes_before_relaxing": "ZnTe, CdTe at 2.2 Å", "on_the_relaxed_bare_face": "each element's outermost atom lies at a depth of 0.0 Å for Te, 0.8 Å for Zn and 2.3 Å for Cd", "hse06_gap_eV": 1.53, "r2scan_rvv10_gap_without_spin_orbit_coupling_eV": 1.36, "spin_orbit_coupling_included": true, "bare_ionisation_energy_eV": 5.42, "bare_electron_affinity_eV": 3.89}, "film": {"formula": "C", "space_group": "Fd-3m", "lattice_lengths_A": [3.559, 3.559, 3.559], "face": "(110)", "cells_in_the_ending": 1, "outer_planes_before_relaxing": "C₂, C₂ at 1.3 Å, C₂ at 2.5 Å", "note": "The lattice lengths are the unstrained crystal's, and the bare levels the strained film's.", "hse06_gap_eV": 5.3, "r2scan_rvv10_gap_without_spin_orbit_coupling_eV": 4.34, "spin_orbit_coupling_included": false, "bare_ionisation_energy_eV": 6.88, "bare_electron_affinity_eV": 1.57}, "fit": "3 cells of C(110) on 1 of CdZnTe₂(100), with [1-1-2] along [010], in 28.3 Å² and 92 atoms; the film is strained by +3.5% and +1.7% in the plane and −0.3% along its normal", "values": {"valence_offset_eV": -0.33, "conduction_offset_eV": 3.45, "work_of_separation_J_per_m2": 1.15, "shortest_distance_across_A": 2.02, "interface_dipole_eV": 1.13, "alignment": "straddling (type I), with the lower conduction edge in CdZnTe₂ and the higher valence edge in CdZnTe₂"}, "standard_errors": {}, "definitions": {"valence_offset_eV": "The film's valence edge less the substrate's.", "conduction_offset_eV": "The film's conduction edge less the substrate's.", "work_of_separation_J_per_m2": "The energy to part the interface into two relaxed slabs, with the film still strained.", "shortest_distance_across_A": "The shortest distance between an atom of the substrate and one of the film.", "interface_dipole_eV": "How far joining raises the film's levels against the substrate's, from where a common vacuum level puts them."}, "search": ["the learned potential PET-MAD, with D3's dispersion, relaxed 32 placings of 2 pairs of endings, and has a work of separation of 1.41 J/m² for this one", "CdZnTe₂ ends, before relaxing and in one cell of its face, in ZnTe, CdTe at 2.2 Å", "C ends, before relaxing and in one cell of its face, in C₂, C₂ at 1.3 Å, C₂ at 2.5 Å", "CdZnTe₂'s indices are on its ordered cell's axes, and its (100) is the (110) face of its parent zincblende", "the far face of C, away from the interface, is capped with hydrogen, which the count of atoms includes"], "other_endings": ["in the same DFT with CdZnTe₂ ending in CdTe, ZnTe at 2.2 Å, which ranks 0.35 J/m² behind: valence offset −0.24 eV, conduction offset +3.54 eV, dipole +1.33 eV and work of separation 0.80 J/m², with a bare ionisation energy of 5.32 eV for CdZnTe₂ and C–Cd nearest across (its joined cell's furthest atom, of Cd, moved 1.15 Å; less sure, for states deep in a bare slab's gap and the start of a reaction or of mixing)"], "bonding": "shortest distance across 2.02 Å (C–Zn, the film's atom first); contacts within 1.17 times their covalent radii and 0.7 Å of both atoms' shortest: C–Zn 7.1 per nm² at 2.02–2.05 Å, C–Te 7.1 per nm² at 2.25–2.30 Å", "structure": {"cell_A": [[4.431, 0.0, 0.0], [0.0, 6.381, 0.0], [0.0, 0.0, 50.4]], "symbols": "Cd Te Zn Te Cd Te Zn Te Cd Te Zn Te Cd Te Zn Te Cd Te Zn Te C C C C C C C C C C C C C C C C C C C C C C H H C C C C C C C C C C C C C C C C C C C C C C H H C C C C C C C C C C C C C C C C C C C C C C H H", "substrate_atoms": 20, "positions_from_the_learned_potential_A": [[4.43, 5.92, 8.36], [2.21, 4.46, 7.65], [2.21, 3.23, 9.95], [4.43, 1.75, 10.01], [0.0, 0.0, 12.21], [2.22, 4.65, 12.21], [2.22, 3.19, 14.43], [0.0, 1.73, 14.43], [0.0, 0.0, 16.65], [2.22, 4.65, 16.65], [2.22, 3.19, 18.86], [0.0, 1.73, 18.86], [0.0, 0.0, 21.08], [2.22, 4.65, 21.08], [2.21, 3.1, 23.18], [4.43, 1.7, 23.34], [0.04, 6.35, 25.56], [2.26, 4.66, 25.4], [2.13, 4.81, 27.95], [0.05, 1.93, 27.67], [4.37, 4.1, 41.83], [2.93, 3.53, 41.83], [2.17, 4.08, 40.62], [2.18, 5.67, 40.62], [4.39, 4.08, 39.36], [2.91, 3.55, 39.36], [2.18, 4.08, 38.11], [2.18, 5.68, 38.11], [4.39, 4.08, 36.86], [2.91, 3.55, 36.86], [2.18, 4.08, 35.6], [2.18, 5.68, 35.6], [4.39, 4.08, 34.35], [2.91, 3.55, 34.35], [2.18, 4.08, 33.09], [2.18, 5.68, 33.09], [4.39, 4.08, 31.85], [2.91, 3.55, 31.85], [2.17, 4.08, 30.61], [2.18, 5.67, 30.6], [4.3, 4.17, 29.5], [2.92, 3.59, 29.38], [0.43, 3.76, 42.75], [2.45, 3.87, 42.75], [1.42, 6.22, 41.83], [4.41, 5.66, 41.83], [3.65, 6.21, 40.62], [3.66, 1.42, 40.62], [1.44, 6.21, 39.36], [4.39, 5.68, 39.36], [3.65, 6.21, 38.11], [3.65, 1.42, 38.11], [1.44, 6.21, 36.86], [4.39, 5.68, 36.86], [3.65, 6.21, 35.6], [3.65, 1.42, 35.6], [1.44, 6.21, 34.35], [4.39, 5.68, 34.35], [3.65, 6.21, 33.09], [3.65, 1.42, 33.09], [1.44, 6.21, 31.84], [4.39, 5.68, 31.84], [3.62, 6.23, 30.56], [3.66, 1.42, 30.56], [1.42, 6.16, 29.34], [0.05, 5.58, 29.49], [1.91, 5.89, 42.75], [3.92, 6.0, 42.75], [2.9, 1.97, 41.83], [1.46, 1.4, 41.83], [0.7, 1.95, 40.62], [0.7, 3.55, 40.62], [2.92, 1.95, 39.36], [1.44, 1.42, 39.36], [0.7, 1.95, 38.11], [0.7, 3.55, 38.11], [2.92, 1.95, 36.86], [1.44, 1.42, 36.86], [0.7, 1.95, 35.6], [0.7, 3.55, 35.6], [2.92, 1.95, 34.35], [1.44, 1.42, 34.35], [0.7, 1.95, 33.09], [0.7, 3.55, 33.09], [2.91, 1.96, 31.84], [1.44, 1.42, 31.84], [0.71, 1.94, 30.57], [0.73, 3.52, 30.58], [2.91, 2.04, 29.32], [1.46, 1.34, 29.3], [3.38, 1.64, 42.75], [0.97, 1.74, 42.75]], "relaxed_positions_A": [[4.43, 5.92, 8.36], [2.21, 4.46, 7.65], [2.21, 3.23, 9.95], [4.43, 1.75, 10.01], [0.0, 0.0, 12.21], [2.22, 4.65, 12.21], [2.22, 3.19, 14.43], [0.0, 1.73, 14.43], [0.0, 0.0, 16.65], [2.22, 4.65, 16.65], [2.22, 3.19, 18.86], [0.0, 1.73, 18.86], [0.0, 0.0, 21.08], [2.22, 4.65, 21.08], [2.2, 3.1, 23.21], [4.42, 1.69, 23.33], [-0.02, 6.33, 25.6], [2.2, 4.67, 25.39], [2.16, 4.8, 27.96], [0.07, 1.9, 27.65], [4.4, 4.08, 41.82], [2.96, 3.51, 41.82], [2.2, 4.06, 40.6], [2.2, 5.66, 40.6], [4.41, 4.06, 39.35], [2.94, 3.53, 39.35], [2.2, 4.06, 38.1], [2.2, 5.66, 38.1], [4.41, 4.06, 36.84], [2.94, 3.53, 36.84], [2.2, 4.06, 35.59], [2.2, 5.66, 35.59], [4.41, 4.06, 34.34], [2.94, 3.53, 34.33], [2.2, 4.06, 33.08], [2.2, 5.66, 33.08], [4.41, 4.06, 31.83], [2.93, 3.53, 31.83], [2.19, 4.07, 30.59], [2.2, 5.66, 30.58], [4.33, 4.15, 29.46], [2.93, 3.57, 29.36], [0.45, 3.75, 42.74], [2.47, 3.85, 42.74], [1.44, 6.21, 41.82], [4.43, 5.64, 41.82], [3.67, 6.19, 40.6], [3.68, 1.4, 40.6], [1.46, 6.19, 39.35], [4.41, 5.66, 39.35], [3.68, 6.19, 38.1], [3.68, 1.41, 38.1], [1.46, 6.19, 36.84], [4.41, 5.66, 36.84], [3.68, 6.19, 35.59], [3.68, 1.41, 35.59], [1.46, 6.19, 34.34], [4.41, 5.66, 34.33], [3.68, 6.19, 33.08], [3.68, 1.41, 33.08], [1.46, 6.19, 31.83], [4.42, 5.66, 31.82], [3.65, 6.21, 30.54], [3.68, 1.41, 30.54], [1.45, 6.16, 29.33], [0.06, 5.58, 29.44], [1.93, 5.87, 42.74], [3.95, 5.98, 42.74], [2.92, 1.95, 41.82], [1.48, 1.39, 41.82], [0.72, 1.94, 40.6], [0.73, 3.53, 40.6], [2.94, 1.94, 39.35], [1.46, 1.41, 39.35], [0.72, 1.94, 38.1], [0.72, 3.53, 38.1], [2.94, 1.94, 36.84], [1.46, 1.41, 36.84], [0.72, 1.94, 35.59], [0.72, 3.53, 35.59], [2.94, 1.94, 34.34], [1.46, 1.41, 34.33], [0.72, 1.94, 33.08], [0.72, 3.53, 33.08], [2.94, 1.94, 31.82], [1.46, 1.4, 31.82], [0.73, 1.93, 30.55], [0.75, 3.51, 30.56], [2.91, 2.02, 29.31], [1.49, 1.32, 29.29], [3.4, 1.62, 42.74], [0.99, 1.72, 42.74]], "largest_force_eV_per_A": 0.112}, "spins_of_the_dangling_bonds": ["from a start with alternating spins, and in our DFT code's spheres, the 6 atoms with dangling bonds on C's joining face keep 0.26 µB, of both signs, when it's bare, and 0.00 to 0.17 µB, of both signs, in the joined cell", "spin on the dangling bonds of its joining face lowers C's bare slab by 0.24 J/m², once it's relaxed again", "starting the dangling bonds with spin lowers the joined cell by 0.01 J/m², once it's relaxed again"], "notes_on_the_results": {"warnings": ["Alone, the slab of C has states deep in its gap, as a face that isn't fully reconstructed does. Its bare levels, the dipole and the work may therefore be far from a real surface's, and so may the line-up where the crystals hardly bond.", "The joined cell has rearranged, moving an atom of Zn in CdZnTe₂ by 1.6 Å, and another search could end elsewhere.", "The crystals have begun to react or mix, and the values include that. These atoms have lost at least half of their shortest bonds to their own crystal, and are bonded to the other: 1 Zn of CdZnTe₂ (from Te to C) and 1 Te of CdZnTe₂ (from Zn to C).", "The dangling bonds' spins were started only in the collinear ways that the method names, on structures that were found without them. r²SCAN often favours magnetism too much, and the real face may have none."]}, "run_times": ["structure search with the learned potential PET-MAD and D3 (92 atoms): 346 s on 16 vCPUs (AMD EPYC).", "r²SCAN+rVV10 potentials and edges of a bulk crystal in our DFT code, 2 runs (2 to 4 atoms): 5 to 7 s each on 16 vCPUs (AMD EPYC).", "HSE06 band edges of a bulk crystal in our DFT code, 2 runs (2 to 4 atoms): 4 to 8 s each on 16 vCPUs (AMD EPYC).", "r²SCAN+rVV10 relaxation of a slab in our DFT code, 5 runs (20 to 92 atoms): 29 to 747 s each on 16 vCPUs (AMD EPYC).", "r²SCAN+rVV10 single point of a slab in our DFT code, 5 runs (20 to 92 atoms): 14 to 71 s each on 16 vCPUs (AMD EPYC).", "r²SCAN+rVV10 single point of a slab, from further starts of its spins, in our DFT code, 6 runs (72 to 92 atoms): 27 to 673 s each on 16 vCPUs (AMD EPYC, Intel Xeon).", "r²SCAN+rVV10 relaxation of a slab, from further starts of its spins, in our DFT code, 3 runs (72 to 92 atoms): 502 to 1,150 s each on 16 vCPUs (AMD EPYC, Intel Xeon).", "HSE06 band edges of CdZnTe₂, at listed points and over the zone, in our DFT code (4 atoms): 14 s on 16 vCPUs (Intel Xeon).", "HSE06 band edges of C, at listed points and over the zone, in our DFT code (2 atoms): 6 s on 16 vCPUs (AMD EPYC)."]}